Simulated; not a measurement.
{"property": "wetting of a surface by a metal: the energies of its first pseudomorphic layers", "metal": "V", "substrate": "Rh(100)", "series": ["Whole layers on Rh(100), by the metal", "Whole layers of V, by the substrate"], "slab": "The slab was cut from the bulk crystal, and its lowest 2 atoms are held. Its cell has 9 atoms.", "method": "Plane-wave PAW DFT, with a dipole correction, a 18×18 k-mesh shifted off Γ and 0.15 eV of Gaussian smearing, from which the energies are extrapolated to none. r²SCAN+rVV10 (cutoff 450 eV) chose the structures. PBEsol (420 eV), rev-vdW-DF2 (420 eV) and RPBE (420 eV) relaxed those again wherever they give a value, with no wider search. Each of these has its own lattice constant. In the DFT code each final energy had a search for lower electronic states with collinear spins, which doesn't try every magnetic order. There is no spin–orbit, zero-point or thermal term, and no vibrations were calculated. The free atom is in each method's lowest state, which needn't be the real atom's.", "search": "Each layer has one atom in the face's smallest cell. It was relaxed from each deep hollow of the best stack so far. Each method then relaxed the best again from a shifted start with no symmetry, while the other places may be saddles. The buried layer began as the first, with its atom and the substrate's top one swapped. The face's smallest cell allows nothing with a longer period, such as a slightly denser or looser layer, a dislocation, a ripple, or an alloy or antiferromagnetic order within a layer, any of which could lie lower. The clean face is unreconstructed too, which favours wetting where the real one reconstructs.", "definitions": "A layer's energy is the best stack's with it less the best without it, for each atom, over the unstrained bulk metal. If the first is negative, a whole layer is lower than large islands on this bare surface, so the metal wets it in equilibrium. If it's positive, this pseudomorphic layer alone doesn't wet.", "known_errors": "This method missed our own mark against measurements. In r²SCAN+rVV10 the first layer's sign gave the observed growth in 29 of 35 pairs, and wrongly said 'wets' in 1 and 'does not wet' in 5, while guessing that metals alone are wetted gets 29. Most of the latter misses are cobalt's. Real growth needn't be in equilibrium, and no nitride or carbide was among those pairs. On twelve of their own faces, metals' layers, which should be zero, were within 0.04 eV of it (about 1% of their cohesive energies). The smallest cell can hold a layer that isn't stable. Growing a stack layer by layer can miss a lower one. ", "doubts": ["Some of these results are doubtful; see the notes after them."], "layers'_energies_over_the_bulk_metal_eV": {"layer 1": {"r²SCAN+rVV10": -0.34, "PBEsol": -0.12, "rev-vdW-DF2": -0.1, "RPBE": -0.06}, "layer 2": {"r²SCAN+rVV10": -0.06, "PBEsol": -0.13, "rev-vdW-DF2": -0.15, "RPBE": -0.12}, "layer 3": {"r²SCAN+rVV10": 0.31, "PBEsol": 0.27, "rev-vdW-DF2": 0.25, "RPBE": 0.23}}, "agreement_on_the_sign": {"layer 1": "all 4 methods agree", "layer 2": "all 4 methods agree", "layer 3": "all 4 methods agree"}, "first_layer's_change_of_the_surface_energy_J_per_m2": {"r²SCAN+rVV10": -0.76, "PBEsol": -0.27, "rev-vdW-DF2": -0.22, "RPBE": -0.12}, "first_layer's_binding_against_free_atoms_eV": {"r²SCAN+rVV10": 5.25, "PBEsol": 6.09, "rev-vdW-DF2": 5.67, "RPBE": 4.89}, "first_layer_buried_under_the_substrate's_top_layer_over_lying_on_it_eV": {"r²SCAN+rVV10": -1.0, "PBEsol": -1.12, "rev-vdW-DF2": -1.15, "RPBE": -1.18}, "free_atom's_unpaired_electrons": {"r²SCAN+rVV10": 5.0, "PBEsol": 5.0, "rev-vdW-DF2": 5.0, "RPBE": 5.0}, "bulk_metal_cohesive_energy_eV": {"r²SCAN+rVV10": 4.91, "PBEsol": 5.97, "rev-vdW-DF2": 5.56, "RPBE": 4.83}, "in_r²SCAN+rVV10": {"surface_cell_ang": [[2.679, 0.0], [0.0, 2.679]], "bulk_metal": "bcc, with a = 2.975 Å", "principal_strains_of_the_layers_percent": {"against its own bcc (100)": [-10.0, -10.0], "against fcc (100) at the same volume per atom": [1.1, 1.1]}, "clean_slab": {"work_function_eV": 5.19}, "with 1 layer": {"neighbours_beneath_from_the_first_layer_up": ["4 Rh at 2.54 Å, and straight above Rh at a depth of 3.71 Å"], "bader_charges_from_the_first_layer_up_e": [0.66], "Hirshfeld_moments_from_the_first_layer_up_muB": [2.53], "top_layer's_d_band_centre_within_-10_to_8_eV_of_the_Fermi_level_eV": 0.39, "work_function_eV": 3.96, "atoms_ang": ["Rh 0.000 0.000 2.000", "Rh 1.339 1.339 3.894", "Rh 0.000 0.000 5.781", "Rh 1.339 1.339 7.686", "Rh 0.000 0.000 9.576", "Rh 1.339 1.339 11.473", "Rh 0.000 0.000 13.375", "Rh 1.339 1.339 15.233", "Rh 0.000 0.000 17.256", "V 1.339 1.339 18.945"]}, "with 2 layers": {"neighbours_beneath_from_the_first_layer_up": ["4 Rh at 2.58 Å, and straight above Rh at a depth of 3.75 Å", "4 V at 2.67 Å, and straight above Rh at a depth of 3.64 Å"], "Hirshfeld_moments_from_the_first_layer_up_muB": [0.7, -2.12], "top_layer's_d_band_centre_within_-10_to_8_eV_of_the_Fermi_level_eV": 0.47, "work_function_eV": 3.68, "atoms_ang": ["Rh 0.000 0.000 2.000", "Rh 1.339 1.339 3.894", "Rh 0.000 0.000 5.780", "Rh 1.339 1.339 7.685", "Rh 0.000 0.000 9.574", "Rh 1.339 1.339 11.470", "Rh -0.001 -0.001 13.372", "Rh 1.338 1.338 15.235", "Rh -0.001 -0.001 17.231", "V 1.338 1.338 18.985", "V 2.677 2.677 20.867"]}, "with 3 layers": {"neighbours_beneath_from_the_first_layer_up": ["3 Rh at 2.56 Å and 1 Rh at 2.57 Å, and straight above Rh at a depth of 3.73 Å", "1 V at 2.68 Å, 2 V at 2.71 Å and 1 V at 2.73 Å, and straight above Rh at a depth of 3.66 Å", "1 V at 2.59 Å, 2 V at 2.66 Å and 1 V at 2.73 Å, and straight above V at a depth of 3.80 Å"], "Hirshfeld_moments_from_the_first_layer_up_muB": [0.41, 0.34, -1.78], "top_layer's_d_band_centre_within_-10_to_8_eV_of_the_Fermi_level_eV": 0.51, "work_function_eV": 3.83, "atoms_ang": ["Rh 0.000 0.000 2.000", "Rh 1.339 1.339 3.894", "Rh 0.000 0.000 5.780", "Rh 1.339 1.339 7.685", "Rh 0.000 0.000 9.574", "Rh 1.339 1.339 11.469", "Rh 0.000 0.000 13.373", "Rh 1.339 1.339 15.232", "Rh 0.001 0.001 17.234", "V 1.337 1.337 18.963", "V 2.650 2.650 20.896", "V 3.918 3.918 22.762"]}, "with the buried layer": {"top_atoms_ang": ["Rh 0.000 0.000 13.346", "Rh 1.339 1.339 15.302", "V 0.000 0.000 17.121", "Rh 1.339 1.339 18.815"]}}, "notes_on_the_results": {"doubts": ["The program questioned the state or energy of the free atom in PBEsol (fractionally_occupied_shell) and the free atom in rev-vdW-DF2 (fractionally_occupied_shell).", "With the stack of 2, a layer moved from r²SCAN+rVV10's structure by 0.3 Å in PBEsol, 0.3 Å in rev-vdW-DF2 and 0.3 Å in RPBE, so that energy is of another structure, which also affects any that is counted from it.", "With the stack of 3, a layer moved from r²SCAN+rVV10's structure by 0.3 Å in rev-vdW-DF2, so that energy is of another structure, which also affects any that is counted from it."]}, "run_times": ["r²SCAN+rVV10 relaxation of a bulk metal in the DFT code, 2 runs (1 atoms): 9 to 10 s each on 8 vCPUs (AMD EPYC).", "r²SCAN+rVV10 relaxation of a clean slab (9 atoms): 173 s on 16 vCPUs (AMD EPYC).", "r²SCAN+rVV10 relaxation of whole layers, with the search for lower states, in the DFT code, 13 runs (10 to 12 atoms): 354 to 3,470 s each on 8 vCPUs (AMD EPYC).", "r²SCAN+rVV10 relaxation of whole layers from a shifted start, with no symmetry, in the DFT code, 8 runs (10 to 12 atoms): 100 to 1,023 s each on 8 vCPUs (AMD EPYC).", "PBEsol relaxation of a bulk metal in the DFT code, 2 runs (1 atoms): 8 to 11 s each on 8 vCPUs (AMD EPYC).", "PBEsol relaxation of a clean slab (9 atoms): 12 s on 16 vCPUs (AMD EPYC).", "PBEsol relaxation of whole layers, with the search for lower states, in the DFT code, 5 runs (10 to 12 atoms): 62 to 227 s each on 8 vCPUs (AMD EPYC).", "PBEsol relaxation of whole layers from a shifted start, with no symmetry, in the DFT code, 4 runs (10 to 12 atoms): 90 to 173 s each on 8 vCPUs (AMD EPYC).", "rev-vdW-DF2 relaxation of a bulk metal in the DFT code, 2 runs (1 atoms): 8 to 11 s each on 8 vCPUs (AMD EPYC).", "rev-vdW-DF2 relaxation of a clean slab (9 atoms): 9 s on 16 vCPUs (AMD EPYC).", "rev-vdW-DF2 relaxation of whole layers, with the search for lower states, in the DFT code, 5 runs (10 to 12 atoms): 87 to 233 s each on 8 vCPUs (AMD EPYC).", "rev-vdW-DF2 relaxation of whole layers from a shifted start, with no symmetry, in the DFT code, 4 runs (10 to 12 atoms): 97 to 186 s each on 8 vCPUs (AMD EPYC).", "RPBE relaxation of a bulk metal in the DFT code, 2 runs (1 atoms): 8 to 10 s each on 8 vCPUs (AMD EPYC).", "RPBE relaxation of a clean slab (9 atoms): 9 s on 16 vCPUs (AMD EPYC).", "RPBE relaxation of whole layers, with the search for lower states, in the DFT code, 5 runs (10 to 12 atoms): 74 to 400 s each on 8 vCPUs (AMD EPYC).", "RPBE relaxation of whole layers from a shifted start, with no symmetry, in the DFT code, 4 runs (10 to 12 atoms): 72 to 148 s each on 8 vCPUs (AMD EPYC).", "r²SCAN+rVV10 single point of a clean slab, with the search for lower states, in the DFT code (9 atoms): 136 s on 16 vCPUs (AMD EPYC).", "r²SCAN+rVV10 states of a free atom in the DFT code (1 atoms): 68 s on 8 vCPUs (AMD EPYC).", "PBEsol single point of a clean slab, with the search for lower states, in the DFT code (9 atoms): 62 s on 16 vCPUs (AMD EPYC).", "PBEsol states of a free atom in the DFT code (1 atoms): 22 s on 8 vCPUs (AMD EPYC).", "rev-vdW-DF2 single point of a clean slab, with the search for lower states, in the DFT code (9 atoms): 45 s on 16 vCPUs (AMD EPYC).", "rev-vdW-DF2 states of a free atom in the DFT code (1 atoms): 48 s on 8 vCPUs (AMD EPYC).", "RPBE single point of a clean slab, with the search for lower states, in the DFT code (9 atoms): 43 s on 16 vCPUs (AMD EPYC).", "RPBE states of a free atom in the DFT code (1 atoms): 31 s on 8 vCPUs (AMD EPYC)."]}